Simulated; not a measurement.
{"material": "Pnma SrZrO₃(001) on Pbcn Rh₂S₃(001)", "family": "junctions of semiconductors and insulators", "design": {"substrate": "Rh2S3", "film": "SrZrO3", "fit": 1}, "method": "One abrupt interface between two stoichiometric slabs in vacuum, at 0 K, with the film strained to the substrate. Indices are on the axes of each space group's standard setting. Each crystal was relaxed beforehand in r²SCAN+rVV10 in VASP. The learned potential PET-MAD ranked its faces and endings, and with D3 chose the arrangement, and but for magnetic metals and some other magnets set the film's thinning and inner displacements and each slab's far face, which DFT holds as they are. r²SCAN+rVV10 in our DFT code (PAW, 480 eV, dipole correction) relaxed up to 6 Å on each side of the interface, and the same atoms of each slab alone, for up to three pairs of endings. The values are those of the pair with the highest work of separation less the cost of its two cuts, which is the potential's less what the bare slabs gain in DFT. Band edges are those of the unstrained bulk crystals in HSE06, plus any spin–orbit shift from r²SCAN in VASP, lined up by the atoms' potentials in each slab's middle, and followed to the interface along any field there.", "check_against_measurements": {"summary": "The valence offsets were compared with published measurements on 103 pairs, whatever face was measured, and the conduction offsets on 40, many of them derived from measured gaps. They were 0.91 and 0.93 eV off (root mean square). Half of the valence offsets were within 0.38 eV, but 19 missed by over 1 eV, and the worst by 3.9 eV. Sorted afterwards, those with a face that is said to be made neutral by a partly filled plane, or with a warning of a field, did no better than predicting no change, and those with a gap of over 6 eV were about 1.2 eV off. The work and the dipole are unchecked. About a fifth of the library was added after this comparison: most of its magnets, ordered alloys and semimetals, every crystal of over 24 atoms, and those with Pr, Nd or a noble gas.", "properties": {"valence offset": {"bar": "missed, with a mean error in a change of 0.92 eV, against a bar of 0.35 and 1.76 for predicting no change", "least_change_taken_as_resolved": "0.95 eV"}, "conduction offset": {"bar": "missed, with a mean error in a change of 0.70 eV, against a bar of 0.35 and 1.42 for predicting no change", "least_change_taken_as_resolved": "0.95 eV"}}}, "warnings": ["Nothing tests how far the two crystals would react in time, or whether this interface could be grown. Other faces, endings or oxygen contents can give very different values."], "caution": "Some of these results are doubtful; see the notes after them.", "substrate": {"formula": "Rh2S3", "space_group": "Pbcn", "lattice_lengths_A": [8.486, 5.989, 6.145], "face": "(001)", "cells_in_the_ending": 1, "outer_planes_before_relaxing": "S, S₂ at 0.9 Å, Rh₂ at 1.3 Å, Rh₂ at 1.7 Å (the cut goes through a plane of S₂, and leaves it partly filled, with S)", "on_the_relaxed_bare_face": "each element's outermost atom lies at a depth of 0.0 Å for S and 1.3 Å for Rh", "hse06_gap_eV": 1.14, "r2scan_rvv10_gap_without_spin_orbit_coupling_eV": 0.46, "spin_orbit_coupling_included": true, "bare_ionisation_energy_eV": 6.29, "bare_electron_affinity_eV": 5.15}, "film": {"formula": "SrZrO3", "space_group": "Pnma", "lattice_lengths_A": [5.826, 8.203, 5.782], "face": "(001)", "cells_in_the_ending": 1, "outer_planes_before_relaxing": "O₂, O at 0.8 Å, Sr₂Zr₂ at 1.2 Å, O at 1.6 Å", "on_the_relaxed_bare_face": "each element's outermost atom lies at a depth of 0.0 Å for O, 0.7 Å for Sr and 1.0 Å for Zr", "note": "The lattice lengths are the unstrained crystal's, and the bare levels the strained film's.", "hse06_gap_eV": 5.3, "r2scan_rvv10_gap_without_spin_orbit_coupling_eV": 4.28, "spin_orbit_coupling_included": true, "bare_ionisation_energy_eV": 6.99, "bare_electron_affinity_eV": 1.69}, "fit": "1 cell of SrZrO₃(001) on 1 of Rh₂S₃(001), with [100] along [010], in 50.8 Å² and 150 atoms; the film is strained by +3.4% and +2.8% in the plane and −2.3% along its normal", "values": {"valence_offset_eV": -2.41, "conduction_offset_eV": 1.75, "work_of_separation_J_per_m2": 1.57, "shortest_distance_across_A": 2.08, "interface_dipole_eV": -1.71, "alignment": "straddling (type I), with the lower conduction edge in Rh₂S₃ and the higher valence edge in Rh₂S₃"}, "standard_errors": {}, "definitions": {"valence_offset_eV": "The film's valence edge less the substrate's.", "conduction_offset_eV": "The film's conduction edge less the substrate's.", "work_of_separation_J_per_m2": "The energy to part the interface into two relaxed slabs, with the film still strained.", "shortest_distance_across_A": "The shortest distance between an atom of the substrate and one of the film.", "interface_dipole_eV": "How far joining raises the film's levels against the substrate's, from where a common vacuum level puts them."}, "search": ["the learned potential PET-MAD, with D3's dispersion, relaxed 48 placings of 2 pairs of endings, and has a work of separation of 1.53 J/m² for this one", "Rh₂S₃ ends, before relaxing and in one cell of its face, in S, S₂ at 0.9 Å, Rh₂ at 1.3 Å, Rh₂ at 1.7 Å (the cut goes through a plane of S₂, and leaves it partly filled, with S)", "SrZrO₃ ends, before relaxing and in one cell of its face, in O₂, O at 0.8 Å, Sr₂Zr₂ at 1.2 Å, O at 1.6 Å"], "other_endings": ["in the same DFT with SrZrO₃ ending in O, O at 0.4 Å, O at 1.2 Å, Sr₂Zr₂ at 1.7 Å (the cut goes through a plane of O₂, and leaves it partly filled, with O), which ranks 0.43 J/m² behind: valence offset −3.16 eV, conduction offset +1.00 eV, dipole −2.30 eV and work of separation 1.27 J/m², with a bare ionisation energy of 7.15 eV for SrZrO₃ and O–S nearest across (its joined cell's furthest atom, of S, moved 1.46 Å; less sure, for next to no gap in the joined cell, states deep in a bare slab's gap and a rearranged joined cell)"], "bonding": "shortest distance across 2.08 Å (O–Rh, the film's atom first); contacts within 1.17 times their covalent radii and 0.7 Å of both atoms' shortest: O–Rh 5.9 per nm² at 2.08–2.38 Å, Zr–S 3.9 per nm² at 2.58–2.79 Å, Sr–S 7.9 per nm² at 2.85–3.50 Å", "structure": {"cell_A": [[5.989, 0.0, 0.0], [0.0, 8.486, 0.0], [0.0, 0.0, 57.6]], "symbols": "S S S Rh Rh Rh Rh S S S S S S Rh Rh Rh Rh S S S S S S Rh Rh Rh Rh S S S S S S Rh Rh Rh Rh S S S S S S Rh Rh Rh Rh S S S S S S Rh Rh Rh Rh S S S S S S Rh Rh Rh Rh S S S S S S Rh Rh Rh Rh S S S O O O Sr Zr Zr Sr O O O O O O Sr Zr Zr Sr O O O O O O Sr Zr Zr Sr O O O O O O Sr Zr Zr Sr O O O O O O Sr Zr Zr Sr O O O O O O Sr Zr Zr Sr O O O O O O Sr Zr Zr Sr O O O", "substrate_atoms": 80, "positions_from_the_learned_potential_A": [[2.41, 7.35, 6.94], [5.19, 1.24, 7.68], [2.22, 2.95, 7.68], [1.47, 5.39, 8.21], [4.35, 7.5, 8.23], [4.33, 3.21, 8.56], [1.33, 0.87, 8.54], [0.51, 7.24, 9.08], [3.63, 5.44, 8.98], [3.2, 0.02, 9.84], [0.25, 4.18, 9.72], [3.64, 2.95, 10.74], [0.64, 1.3, 10.71], [1.46, 7.57, 11.2], [4.47, 5.13, 11.17], [4.48, 0.9, 11.55], [1.49, 3.33, 11.53], [2.31, 5.52, 12.01], [5.3, 7.19, 12.02], [2.71, 0.0, 12.88], [5.7, 4.24, 12.88], [5.34, 1.29, 13.77], [2.34, 2.96, 13.77], [1.51, 5.15, 14.22], [4.5, 7.58, 14.22], [4.48, 3.34, 14.62], [1.49, 0.91, 14.62], [0.65, 7.2, 15.07], [3.65, 5.53, 15.07], [3.28, 0.0, 15.96], [0.29, 4.24, 15.96], [3.65, 2.96, 16.84], [0.65, 1.29, 16.84], [1.49, 7.58, 17.29], [4.48, 5.15, 17.29], [4.5, 0.91, 17.69], [1.51, 3.34, 17.69], [2.34, 5.53, 18.15], [5.34, 7.2, 18.15], [2.71, 0.0, 19.03], [5.7, 4.24, 19.03], [5.34, 1.29, 19.91], [2.34, 2.96, 19.91], [1.51, 5.15, 20.36], [4.5, 7.58, 20.36], [4.48, 3.34, 20.77], [1.49, 0.91, 20.77], [0.65, 7.2, 21.22], [3.65, 5.53, 21.22], [3.28, 0.0, 22.1], [0.29, 4.24, 22.1], [3.65, 2.96, 22.98], [0.65, 1.29, 22.98], [1.49, 7.58, 23.44], [4.48, 5.15, 23.44], [4.5, 0.91, 23.84], [1.51, 3.34, 23.84], [2.34, 5.53, 24.29], [5.34, 7.2, 24.29], [2.71, 0.0, 25.17], [5.7, 4.24, 25.17], [5.33, 1.26, 26.05], [2.32, 2.93, 26.03], [1.51, 5.14, 26.49], [4.5, 7.57, 26.52], [4.48, 3.28, 26.85], [1.48, 0.88, 26.91], [0.68, 7.19, 27.38], [3.66, 5.51, 27.26], [3.24, 8.42, 28.29], [0.28, 4.18, 28.16], [3.58, 2.87, 29.01], [0.54, 1.21, 29.22], [1.43, 7.5, 29.59], [4.42, 5.06, 29.4], [4.38, 0.85, 29.96], [1.44, 3.31, 29.88], [2.33, 5.46, 30.2], [5.23, 7.12, 30.43], [5.59, 4.02, 31.1], [5.87, 7.65, 50.66], [5.86, 3.31, 50.66], [3.82, 5.48, 49.91], [1.13, 1.24, 49.81], [4.21, 3.38, 49.68], [4.21, 7.57, 49.68], [1.06, 5.48, 49.92], [3.82, 1.24, 49.62], [2.14, 7.45, 48.7], [2.14, 3.5, 48.69], [5.11, 7.39, 47.94], [5.11, 3.56, 47.94], [0.83, 1.24, 47.3], [3.76, 5.48, 46.98], [1.04, 3.34, 46.98], [1.04, 7.62, 46.98], [4.24, 1.24, 46.86], [1.14, 5.48, 46.66], [2.72, 7.91, 45.77], [2.72, 3.05, 45.77], [5.72, 7.91, 45.3], [5.72, 3.05, 45.3], [4.1, 5.48, 44.49], [1.22, 1.24, 44.19], [3.99, 3.36, 44.13], [3.99, 7.6, 44.13], [0.77, 5.48, 44.06], [3.88, 1.24, 43.76], [2.26, 7.29, 42.95], [2.26, 3.67, 42.95], [5.25, 7.29, 42.48], [5.25, 3.67, 42.48], [0.88, 1.24, 41.67], [3.77, 5.48, 41.36], [0.99, 3.36, 41.3], [0.99, 7.6, 41.3], [4.21, 1.24, 41.24], [1.11, 5.48, 40.94], [2.72, 7.91, 40.13], [2.72, 3.05, 40.12], [5.72, 7.91, 39.65], [5.72, 3.05, 39.65], [4.1, 5.48, 38.84], [1.22, 1.24, 38.54], [3.99, 3.36, 38.48], [3.99, 7.6, 38.48], [0.77, 5.48, 38.41], [3.88, 1.24, 38.11], [2.26, 7.29, 37.3], [2.26, 3.67, 37.3], [5.25, 7.3, 36.83], [5.27, 3.68, 36.87], [0.83, 1.21, 36.04], [3.76, 5.48, 35.71], [0.97, 3.36, 35.64], [0.97, 7.62, 35.65], [4.22, 1.24, 35.61], [1.15, 5.47, 35.33], [2.75, 7.92, 34.48], [2.75, 2.99, 34.57], [5.77, 7.72, 33.93], [5.66, 3.06, 34.09], [3.76, 5.48, 33.2], [0.87, 1.25, 32.61], [3.86, 3.34, 32.9], [3.87, 7.65, 32.79], [1.08, 5.73, 32.82], [4.34, 1.18, 32.45], [2.22, 7.82, 31.66], [2.31, 3.04, 31.75]], "relaxed_positions_A": [[2.41, 7.35, 6.94], [5.19, 1.24, 7.68], [2.22, 2.95, 7.68], [1.47, 5.39, 8.21], [4.35, 7.5, 8.23], [4.33, 3.21, 8.56], [1.33, 0.87, 8.54], [0.51, 7.24, 9.08], [3.63, 5.44, 8.98], [3.2, 0.02, 9.84], [0.25, 4.18, 9.72], [3.64, 2.95, 10.74], [0.64, 1.3, 10.71], [1.46, 7.57, 11.2], [4.47, 5.13, 11.17], [4.48, 0.9, 11.55], [1.49, 3.33, 11.53], [2.31, 5.52, 12.01], [5.3, 7.19, 12.02], [2.71, 0.0, 12.88], [5.7, 4.24, 12.88], [5.34, 1.29, 13.77], [2.34, 2.96, 13.77], [1.51, 5.15, 14.22], [4.5, 7.58, 14.22], [4.48, 3.34, 14.62], [1.49, 0.91, 14.62], [0.65, 7.2, 15.07], [3.65, 5.53, 15.07], [3.28, 0.0, 15.96], [0.29, 4.24, 15.96], [3.65, 2.96, 16.84], [0.65, 1.29, 16.84], [1.49, 7.58, 17.29], [4.48, 5.15, 17.29], [4.5, 0.91, 17.69], [1.51, 3.34, 17.69], [2.34, 5.53, 18.15], [5.34, 7.2, 18.15], [2.71, 0.0, 19.03], [5.7, 4.24, 19.03], [5.34, 1.29, 19.91], [2.34, 2.96, 19.91], [1.51, 5.15, 20.36], [4.5, 7.58, 20.36], [4.48, 3.34, 20.77], [1.49, 0.91, 20.77], [0.65, 7.2, 21.22], [3.65, 5.53, 21.22], [3.28, 0.0, 22.1], [0.29, 4.24, 22.1], [3.65, 2.96, 22.98], [0.65, 1.29, 22.98], [1.49, 7.58, 23.44], [4.48, 5.15, 23.44], [4.5, 0.91, 23.84], [1.51, 3.34, 23.84], [2.34, 5.53, 24.29], [5.34, 7.2, 24.29], [2.71, 0.0, 25.17], [5.7, 4.24, 25.17], [5.34, 1.26, 26.06], [2.32, 2.94, 26.04], [1.51, 5.14, 26.49], [4.49, 7.57, 26.53], [4.49, 3.29, 26.86], [1.48, 0.88, 26.93], [0.68, 7.19, 27.41], [3.64, 5.51, 27.29], [3.29, 8.43, 28.31], [0.29, 4.19, 28.18], [3.6, 2.88, 29.04], [0.56, 1.21, 29.25], [1.46, 7.52, 29.62], [4.42, 5.06, 29.42], [4.4, 0.83, 30.02], [1.44, 3.31, 29.91], [2.34, 5.45, 30.28], [5.27, 7.11, 30.45], [5.63, 4.08, 31.14], [5.86, 7.67, 50.69], [5.86, 3.33, 50.69], [3.82, 5.5, 49.94], [1.13, 1.26, 49.84], [4.21, 3.4, 49.71], [4.21, 7.59, 49.71], [1.06, 5.5, 49.94], [3.82, 1.26, 49.65], [2.14, 7.47, 48.72], [2.14, 3.52, 48.72], [5.1, 7.41, 47.97], [5.1, 3.58, 47.97], [0.83, 1.26, 47.33], [3.75, 5.5, 47.01], [1.03, 3.36, 47.01], [1.03, 7.64, 47.01], [4.23, 1.26, 46.89], [1.13, 5.5, 46.68], [2.72, 7.93, 45.8], [2.72, 3.06, 45.8], [5.72, 7.93, 45.33], [5.72, 3.06, 45.33], [4.1, 5.5, 44.52], [1.21, 1.26, 44.22], [3.99, 3.38, 44.15], [3.99, 7.62, 44.15], [0.77, 5.5, 44.09], [3.87, 1.25, 43.79], [2.26, 7.31, 42.98], [2.26, 3.69, 42.98], [5.25, 7.31, 42.51], [5.25, 3.69, 42.51], [0.88, 1.26, 41.7], [3.76, 5.5, 41.39], [0.99, 3.38, 41.33], [0.99, 7.62, 41.33], [4.21, 1.25, 41.27], [1.11, 5.5, 40.96], [2.72, 7.93, 40.15], [2.72, 3.06, 40.15], [5.72, 7.93, 39.68], [5.72, 3.06, 39.68], [4.1, 5.5, 38.87], [1.21, 1.26, 38.57], [3.99, 3.38, 38.51], [3.99, 7.62, 38.51], [0.77, 5.5, 38.44], [3.87, 1.25, 38.14], [2.26, 7.31, 37.33], [2.26, 3.69, 37.33], [5.24, 7.33, 36.84], [5.27, 3.69, 36.89], [0.84, 1.22, 36.06], [3.77, 5.49, 35.75], [0.97, 3.39, 35.67], [0.97, 7.65, 35.69], [4.22, 1.28, 35.66], [1.16, 5.49, 35.37], [2.73, 7.97, 34.45], [2.73, 2.99, 34.55], [5.76, 7.73, 33.96], [5.64, 3.07, 34.13], [3.77, 5.5, 33.22], [0.93, 1.27, 32.73], [3.88, 3.37, 32.91], [3.91, 7.68, 32.82], [1.11, 5.79, 32.88], [4.43, 1.2, 32.37], [2.28, 7.87, 31.63], [2.33, 3.01, 31.77]], "largest_force_eV_per_A": 0.013}, "notes_on_the_results": {"warnings": ["Alone, the slab of Rh₂S₃ has states deep in its gap, as a face that isn't fully reconstructed does. Its bare levels, the dipole and the work may therefore be far from a real surface's, and so may the line-up where the crystals hardly bond.", "In the slab of SrZrO₃, the elements' potentials have shifted from the bulk's by amounts that differ by 0.28 eV, and their mean places its edges."]}, "run_times": ["structure search with the learned potential PET-MAD and D3 (150 atoms): 309 s on 16 vCPUs (Intel Xeon).", "r²SCAN+rVV10 potentials and edges of a bulk crystal in our DFT code, 2 runs (20 atoms): 7 s each on 16 vCPUs (AMD EPYC).", "HSE06 band edges of a bulk crystal in our DFT code, 2 runs (20 atoms): 8 to 10 s each on 60 vCPUs (AMD EPYC).", "r²SCAN+rVV10 relaxation of a slab in our DFT code, 5 runs (70 to 150 atoms): 53 to 1,446 s each on 16 vCPUs (AMD EPYC).", "r²SCAN+rVV10 single point of a slab in our DFT code, 5 runs (70 to 150 atoms): 41 to 398 s each on 16 vCPUs (AMD EPYC)."]}